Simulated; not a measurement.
{"formula": "LiAuCm4O8", "space_group": "Cmmm", "property": "altermagnetism and spin splitting", "method": {"name": "r²SCAN", "program": "dft", "known_error": "Its classing of a given order agreed with a second analysis for all 137 antiferromagnets in our tests, so it is as sure as the calculated order and structure."}, "notes": ["The values leave out spin–orbit coupling.", "The remaining notes are on the crystal's structure and ground state.", "Nearly all the compounds of Cm from which the hull is built are copies of like elements' compounds, so a missing competing phase is likelier than usual.", "The gap in r²SCAN is typically 20 to 30% too narrow, by our tests.", "With spin–orbit coupling a gap in r²SCAN is usually too narrow, so it needn't be nearer the real one than the gap without.", "r²SCAN can choose the wrong magnetic order, or give one to a crystal that really has none."], "structure": {"cell": {"a": 5.638, "b": 12.073, "c": 5.638}, "sites": [["Li", "2a", 0, 0, 0], ["Au", "2c", 0.5, 0, 0.5], ["Cm", "4i", 0, 0.3502, 0], ["Cm", "4j", 0, 0.1503, 0.5], ["O", "8m", 0.25, 0.25, 0.2494], ["O", "8o", 0.2493, 0, 0.2495]], "relaxed_in": "r²SCAN", "starting_structure": "a guess, made by putting other elements into another crystal's structure, with its cell estimated from like compounds, by learned potentials and a fit to DFT's volumes"}, "values": {"is_altermagnet": false, "largest_spin_moment_within_a_sphere_μB": 6.37}, "ground_state": {"method": "r²SCAN", "program": "dft", "energy_above_hull_meV_per_atom": 10, "magnetic_order": "antiferromagnetic"}, "notes_on_the_results": {"notes": ["In the calculated order, spins are opposed in all of the Cm1–Cm1 pairs at 3.62 Å and in all of the Cm2–Cm2 pairs at 3.63 Å. An element's sites are numbered as they come in the structure. The real crystal's pattern can be another.", "It isn't an altermagnet, since an inversion takes one spin's atoms to the other's, which makes the two spins' bands the same at every k-point. None of the orders that were searched is one."]}}